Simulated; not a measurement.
{"reaction": "HfI4 + Si(NH2)3 → HfI3 + SiI(NH2)3", "site": "Si(NH2)3 stands for a K centre, which is a threefold Si with an unpaired electron. The surface is silicon nitride.", "what": "Abstraction. It breaks Hf–I, and makes Si–I.", "about": "In area-selective deposition, unwanted growth often starts at a few sites or flaws of the surface that should stay bare. This is one first reaction at such a site, of a precursor, a fragment of one, an inhibitor, a co-reactant or a by-product. The second reactant is a small molecule that stands for one site of a surface, and its other groups only cap the bonds that would go on into the solid. It's free in the gas, so it lacks the solid's stiffness, crowding and neighbouring sites, and a cap that bends round and binds can set a value or a trend. Each molecule is taken as a monomer, though some dimerise, as many of Al's do. The entropies and rates are those of two free molecules, so they don't give a chance of sticking to a surface. The reaction was listed by rule, so the same pair may react faster in another way, and its molecules may never have been made. A complex may be held by a cap, and needn't be the lowest. Formulas show which atoms were joined at the start, and no multiple bonds.", "method": {"program": "PySCF 2.15.1, in Gaussian basis sets with density fitting. Elements beyond Kr have scalar-relativistic core potentials, and lighter ones no relativity.", "search": "The learned potential OrbMol-v2 searched each molecule's shapes, conformers and spins. It sought the path from random guesses with the bonds half made, and by drawing the free molecules together, and followed each saddle down on both sides. Isomers of one complex are taken to interconvert freely.", "structures": "The lowest few forms of each molecule and the lowest path's saddles were relaxed in ωB97X-D3(BJ), in def2-TZVP with def2-SVP on C and H. So were that path's intermediates, and the reactants' complex and the deepest one where the potential binds them by over 34 kJ/mol, in one whole spin. That functional also gave the harmonic vibrations (by finite differences), the dipoles, the Mayer bond orders and the Hirshfeld charges, whose free atoms are spherical, spin-restricted Hartree–Fock ones.", "energies": "Single points on those structures in def2-TZVPD, with no counterpoise correction. ωB97M-V is the main method, and each molecule has the spin that is lowest in it. Open shells are unrestricted, and so is a singlet saddle, pair's complex or molecule with a partly filled d shell, where ωB97X-D3(BJ) finds that lower. Those states were tested for stability only in that functional, from which the others start. The d⁰ molecules of Cr, Ru and Os were tested too, unless a doubt says otherwise, but are taken as open shells only where all four functionals prefer that by 8 kJ/mol or more, since exact exchange favours it. Other singlet molecules are restricted and untested. r²SCAN has no exact exchange, and usually puts barriers too low. Spin–orbit coupling is left out, but for the levels of free O, OH and halogen atoms, which are from separate first-order PBE0 runs in our DFT code.", "CCSD(T)": "On restricted Hartree–Fock orbitals with a frozen core, in def2-TZVPP, plus MP2's change on going to def2-QZVPP. It isn't extrapolated to a complete basis. Transition metals' outer s and p shells, and the d shells of Ga to Br and In to I, are correlated in these valence bases with no counterpoise correction, which overbinds their saddles and complexes (by up to 26 kJ/mol, or 39%, in a few tests in MP2).", "thermal_terms": "Ideal gases at 1 bar, of rigid rotors with unscaled harmonic vibrations, each in one conformer. The entropy of modes under about 100 cm⁻¹ is damped by Grimme's formula. All the methods share these terms.", "rates": "Transition-state theory from the free reactants over each saddle, with Eckart's tunnelling. That is in series with their meeting, as hard spheres 5 Å across, and with the products' parting, by detailed balance with such a meeting (or for a single product, with its falling apart at kT/h). They're forward rates, in the limit of high pressure, with any complex in a steady state. An error of 10 kJ/mol changes one eightfold at 300 °C. The shared entropies' error can be tenfold too, and isn't in the spread."}, "known_errors": ["Against measurements on small molecules, ωB97M-V missed three of our five marks. Its reaction enthalpies are off by 7 kJ/mol on average (8%) in 27 cases with no transition metal, which passed, and by 20 (24%) in 14 with one, which missed. Its 16 rates of abstraction are off threefold on average, which passed. Its 12 other rates are off twentyfold, and their changes between like cases by 106%, which missed. The worst are its only two of transition metals: Ti(NMe2)4 with NH3 is ten million times too slow, for no known reason, and Fe(CO)4 with H2, which changes spin, 20,000 times too fast. Its 20 activation energies are off by 7 kJ/mol (42%), which missed. In that order CCSD(T), which lacks that Ti case, is off by 6%, 16%, elevenfold, eightfold and 21%. Four more cases have no calculated rate. Nearly all the rates are of silanes and germanes, and none is of Mo, W, Ru, Rh or Ir, nor of an exchange between centres, a silylation, an addition to an oxo or a transfer of O.", "In 47 random cases with a rate, most of them small, a separate search from other random starts gave one over ten times higher in 1 (2%), by 300,000 times, and over ten times lower in 2.", "DFT refines only the potential's lowest saddle for a stage, unless that fails. ", "No site's model was checked against a measurement on a surface. So a small difference between two sites may be chance."], "molecules": {"HfI4": {"spin": "singlet", "reacting_bonds": ["Hf–I 2.64 Å, order 1.26"], "charges_e": ["Hf +0.39"], "dipole_D": 0.0, "symmetry_number": 12}, "Si(NH2)3": {"spin": "doublet", "dipole_D": 0.23, "symmetry_number": 3}, "HfI3": {"spin": "doublet", "charges_e": ["Hf +0.37"], "dipole_D": 0.01, "symmetry_number": 6}, "SiI(NH2)3": {"spin": "singlet", "reacting_bonds": ["Si–I 2.45 Å, order 1.03"], "charges_e": ["Si +0.41"], "dipole_D": 2.81, "symmetry_number": 1}}, "reaction_enthalpy_at_298_K_kJ_mol": {"ωB97M-V": -9.8, "PW6B95-D3(BJ)": 13.8, "PBE0-D3(BJ)": 10.5, "r²SCAN-D4": 14.1, "CCSD(T)": 8.7, "range": "23.9 kJ/mol, 210% of their mean size", "signs": "differ"}, "of_which_zero_point_kJ_mol": 5.0, "reaction_entropy_at_298_K_J_mol_K": 11.9, "ωB97M-V_reaction_free_energy_at_1_bar_kJ_mol": {"100 °C": -14.8, "200 °C": -16.9, "300 °C": -19.2, "400 °C": -21.5}, "paths": [{"whole_spin": "doublet", "tries": 224, "path": "The lowest found. A lower one may exist.", "stages": [{"saddle_between": "the reactants' complex and the products' complex, by descents in DFT", "imaginary_mode_cm-1": "53i", "enthalpy_over_the_free_reactants_at_298_K_kJ_mol": {"ωB97M-V": -98.1, "PW6B95-D3(BJ)": -92.5, "PBE0-D3(BJ)": -93.4, "r²SCAN-D4": -74.0, "range": "24.1 kJ/mol, 27% of their mean size", "signs": "agree"}, "of_which_zero_point_kJ_mol": 10.2, "entropy_at_298_K_J_mol_K": -192.1, "parting": ["Hf–I 2.93 Å, order 0.51"], "forming": ["Si–I 2.52 Å, order 0.86"], "other_bonds_between_the_two": ["Hf–N 2.37 Å, order 0.40", "Hf–Si 2.89 Å, order 0.42"], "charge_on_the_first_reactants_atoms_e": -0.28, "spin_on_them": 0.75, "structure_Å": "Hf 0.00 0.00 0.00; I -1.16 -2.45 0.02; I 0.11 2.67 -1.20; I -1.22 1.08 2.14; I 2.71 -0.08 0.17; N 0.23 -0.36 -2.33; H 1.17 -0.16 -2.66; H -0.02 -1.31 -2.56; Si -1.02 0.86 -2.56; N -2.55 0.17 -2.41; H -2.79 -0.47 -1.66; H -3.36 0.64 -2.79; N -1.06 1.68 -4.05; H -1.53 1.29 -4.85; H -0.45 2.45 -4.27"}], "lowest_complexes_found": [{"what": "the reactants' complex", "enthalpy_over_the_free_reactants_at_298_K_kJ_mol": {"ωB97M-V": -153.8, "PW6B95-D3(BJ)": -154.9, "PBE0-D3(BJ)": -147.8, "r²SCAN-D4": -131.8, "range": "23.1 kJ/mol, 16% of their mean size", "signs": "agree"}, "entropy_at_298_K_J_mol_K": -196.1, "parting": ["Hf–I 2.83 Å, order 0.81"], "forming": ["Si–I 3.03 Å, order 0.34"], "other_bonds_between_the_two": ["Hf–N 2.37 Å, order 0.46", "Hf–N 2.37 Å, order 0.46"], "charge_on_the_first_reactants_atoms_e": -0.29, "spin_on_them": 0.17}, {"what": "the products' complex", "enthalpy_over_the_free_reactants_at_298_K_kJ_mol": {"ωB97M-V": -163.0, "PW6B95-D3(BJ)": -137.9, "PBE0-D3(BJ)": -142.3, "r²SCAN-D4": -120.3, "range": "42.7 kJ/mol, 30% of their mean size", "signs": "agree"}, "entropy_at_298_K_J_mol_K": -190.5, "parting": ["Hf–I 4.87 Å, order 0.00"], "forming": ["Si–I 2.41 Å, order 1.20"], "other_bonds_between_the_two": ["Hf–N 2.37 Å, order 0.41", "Hf–N 2.37 Å, order 0.41"], "charge_on_the_first_reactants_atoms_e": -0.39, "spin_on_them": 0.89}]}], "rates": {"°C": [100, 200, 300, 400], "log10_rate_constant_cm3_per_molecule_and_s": {"ωB97M-V": [-9.6, -9.5, -9.5, -9.5], "PW6B95-D3(BJ)": [-11.0, -10.5, -10.2, -10.0], "PBE0-D3(BJ)": [-10.6, -10.2, -9.9, -9.8], "r²SCAN-D4": [-11.0, -10.5, -10.3, -10.5], "range": [1.4, 1.0, 0.8, 1.0]}, "ωB97M-V_log10_chance_per_collision": [0.0, 0.0, 0.0, -0.1], "ωB97M-V_limited_at_300_°C_by": "the reactants' meeting, so this is only a ceiling, and the need to line up can make the real rate far lower", "ωB97M-V_tunnelling_factor_at_the_highest_saddle": [1.0, 1.0, 1.0, 1.0]}, "doubts": ["An open 5d shell has strong spin–orbit coupling, which is left out, and can move these energies by tens of kJ/mol.", "Some of these results are doubtful; see the notes after them."], "notes_on_the_results": {"doubts": ["The pair has a bound form at -163 kJ/mol in ωB97M-V, far under both the free reactants and the products. Unless only a cap holds that, the molecule may stay on the site instead, or react in another way.", "The highest saddle is also held by another of the model's groups (Hf–N 2.37 Å, order 0.40). Unless that is a neighbouring group of the site itself, a surface may not offer it, so the saddle may lie too low.", "Its highest saddle lies below the free reactants in electronic energy, where transition-state theory overstates the rate. No barrier was sought on the way into the complex before it.", "At 100 °C and 1 bar a complex's free energy in ωB97M-V is 76 kJ/mol under both the free reactants' and the products'. So once collisions have cooled it the pair can be held there, and the products may come far more slowly than this rate, which counts only free reactants."]}, "run_times": ["search over shapes, conformers and spins, with the learned potential OrbMol-v2, 4 runs (4 to 11 atoms): 10 to 37 s each on 4 vCPUs (AMD EPYC, Intel Xeon).", "ωB97X-D3(BJ) relaxations and vibrations, and single points in four functionals, in PySCF, 3 runs (5 to 11 atoms): 205 to 632 s each on 8 vCPUs (AMD EPYC, Intel Xeon).", "ωB97X-D3(BJ) relaxations and vibrations, and single points in four functionals, in PySCF (4 atoms): 562 s on 16 vCPUs (Intel Xeon).", "search for a reaction's path, with the learned potential OrbMol-v2, 2 runs (15 atoms): 342 to 565 s each on 16 vCPUs (AMD EPYC).", "ωB97X-D3(BJ) saddle search and vibrations, and single points in four functionals, in PySCF (15 atoms): 9,413 s on 16 vCPUs (AMD EPYC).", "ωB97X-D3(BJ) relaxation of a complex, its vibrations, and single points in four functionals, in PySCF, 2 runs (15 atoms): 3,485 to 4,351 s each on 16 vCPUs (AMD EPYC).", "CCSD(T) in a triple-zeta basis, and MP2 in that and a quadruple-zeta one, in PySCF, 3 runs (4 to 11 atoms): 381 to 2,477 s each on 16 vCPUs (AMD EPYC, Intel Xeon).", "CCSD(T) in a triple-zeta basis, and MP2 in that and a quadruple-zeta one, in PySCF (10 atoms): 573 s on 8 vCPUs (AMD EPYC)."]}